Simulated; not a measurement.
{"formula": "Sr3Ga2(SeO3)6", "space_group": "R-3c", "property": "elastic stiffness", "method": {"name": "r²SCAN, from the stresses under strains of about 1% with the atoms relaxed, at 0 K", "program": "dft", "known_error": "In our tests of r²SCAN on semiconductors and insulators without moments, the bulk modulus was typically 6% from the measured one (167 crystals), and the shear modulus 4%, mostly too high (57)."}, "notes": ["The constants are the independent ones, in Voigt's notation, with x along a and y in the plane of a and b.", "The first three moduli are a polycrystal's, as Hill's means of Reuss's and Voigt's bounds, and they give the sound speeds and the Debye temperature. The hydrostatic bulk modulus is a single crystal's, in the limit of zero pressure. The minimum conductivity is Cahill's estimate of what vibrations alone would carry in the same solid fully disordered, at high temperature, and isn't the crystal's.", "An elastically stable crystal can still have unstable vibrations.", "The remaining notes are on the crystal's structure and ground state.", "The gap in r²SCAN is typically 20 to 30% too narrow, by our tests."], "structure": {"cell": {"a": 8.781, "c": 38.931}, "sites": [["Sr", "18e", 0.4131, 0, 0.25], ["Ga", "6a", 0, 0, 0.25], ["Ga", "6b", 0, 0, 0], ["Se", "36f", 0.0007, 0.2833, 0.6953], ["O", "36f", 0.0335, 0.1918, 0.0313], ["O", "36f", 0.0607, 0.2376, 0.3874], ["O", "36f", 0.0939, 0.2114, 0.2199]], "relaxed_in": "r²SCAN", "starting_structure": "a guess, made by putting other elements into another crystal's structure, and relaxing or resizing it with learned potentials"}, "values": {"bulk_modulus_GPa": 57.0, "shear_modulus_GPa": 28.9, "young_modulus_GPa": 74.1, "poisson_ratio": 0.28, "elastically_stable": true, "elastic_constants_GPa": {"C11": 113, "C12": 44.6, "C13": 40.9, "C33": 61.0, "C44": 33.0, "C14": 8.8}, "density_g_per_cm3": 4.46, "hydrostatic_bulk_modulus_GPa": 54.0, "bulk_modulus_bounds_GPa": [54.0, 60.0], "shear_modulus_bounds_GPa": [27.0, 30.8], "universal_anisotropy_index": 0.82, "bulk_over_shear_modulus": 1.97, "young_moduli_along_x_y_z_GPa": [78.8, 78.8, 39.8], "linear_compressibilities_along_x_y_z_per_TPa": [3.2, 3.2, 12.1], "longitudinal_sound_speed_km_per_s": 4.63, "transverse_sound_speed_km_per_s": 2.54, "mean_sound_speed_km_per_s": 2.84, "debye_temperature_K": 343, "minimum_lattice_thermal_conductivity_W_per_m_K": 0.89}, "ground_state": {"method": "r²SCAN", "program": "dft", "energy_above_hull_meV_per_atom": 0, "magnetic_order": "none"}, "run_times": {"this_property": ["r²SCAN relaxation in a fixed cell for the elastic constants, 5 runs (58 atoms, 25 k-points): from 19 s (1 step) to 83 s (6 steps) on 16 vCPUs (Intel Xeon), summing to 4.3 min."]}}